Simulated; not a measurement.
{"material": "I4/mmm ZrH₂(101) on Pm-3m Sr₃BiN(110)", "family": "metals on semiconductors and insulators", "design": {"substrate": "Sr3BiN", "film": "ZrH2", "fit": 1}, "method": "One abrupt interface between two stoichiometric slabs in vacuum, at 0 K, with the film strained to the substrate. Indices are on the axes of each space group's standard setting. Each crystal was relaxed beforehand in r²SCAN+rVV10 in VASP. The learned potential PET-MAD ranked its faces and endings, and with D3 chose the arrangement, and but for magnetic metals and some other magnets set the film's thinning and inner displacements and each slab's far face, which DFT holds as they are. r²SCAN+rVV10 in our DFT code (PAW, 480 eV, dipole correction) relaxed up to 6 Å on each side of the interface, and the same atoms of each slab alone, for up to three pairs of endings. The values are those of the pair with the highest work of separation less the cost of its two cuts, which is the potential's less what the bare slabs gain in DFT. Band edges are those of the unstrained bulk crystals in HSE06, plus any spin–orbit shift, lined up by the atoms' potentials in each slab's middle, and followed to the interface along any field there. The spin–orbit shifts of Sr₃BiN are HSE06's own, on that build. They're how far the whole zone's edges move, against the mean potential, when the coupling is turned on.", "check_against_measurements": {"summary": "The barriers were compared with published measurements on 249 pairs, whatever face was measured and with a pair's two barriers related by its measured gap, and were 0.45 eV off for electrons and 0.53 for holes (root mean square), with the largest misses on wide gaps. Their differences between two substrates under one metal beat predicting none, though for electrons only narrowly without the gaps of over 5 eV, but those between two metals on one substrate didn't: they were 0.44 eV off against 0.38, though 70% of those measured at 0.2 eV or more had the right sign. The works were compared with those of 62 pairs, mostly from liquid drops on ceramics or glass and then raised by 28% (the median by which the solid metals' calculated surface energies exceed their liquids' measured surface tensions), and were 0.76 J/m² too high on average, most of all on nitrides, SiC and diamond, and their differences were worse than predicting none (1.04 against 0.54 J/m²). The dipole is unchecked. Where two metals' barriers were calculated to differ by 0.65 eV or more, the measured difference was typically a third of that, so a ranking of metals is the calculation's, and may not hold in real contacts. The 25 electron barriers that were calculated at 0.6 eV or less, with 1.5 eV or more for holes, were 0.5 eV too low on average. About a fifth of the library was added after this comparison: most of its magnets, ordered alloys and semimetals, every crystal of over 24 atoms, and those with Pr, Nd or a noble gas. Eleven electron barriers with those metals, seven of them Cr's, were then 0.77 eV off, or 0.43 without Cr on BN, which was 2.2 eV too low. Three more were stopped unfinished.", "properties": {"electron barrier": {"bar": "missed, with an error in a change of substrate of 0.63 eV, against a bar of 0.40 and 1.31 for predicting no change", "least_change_taken_as_resolved": "0.65 eV"}, "hole barrier": {"bar": "missed, with an error in a change of substrate of 0.80 eV, against a bar of 0.40 and 1.71 for predicting no change", "least_change_taken_as_resolved": "0.8 eV"}}, "failed": {"a barrier's change between two metals on one substrate": "an error of 0.44 eV, against a bar of 0.40 and 0.38 for predicting no change", "work of separation": "an error in a change of 1.04 J/m², against a bar of 0.45 and 0.54 for predicting no change"}}, "known_limit": "Against measurements of liquid metals on crystals with a gap, this method's works of separation did worse than predicting no change. They are those of ideal, clean faces, and can be many times the measured ones, above all on diamond, SiC and nitrides.", "warnings": ["Nothing tests how far the two crystals would react in time, or whether this interface could be grown. Other faces, endings or oxygen contents can give very different values."], "caution": "Some of these results are doubtful; see the notes after them.", "substrate": {"formula": "Sr3BiN", "space_group": "Pm-3m", "lattice_lengths_A": [5.209, 5.209, 5.209], "face": "(110)", "cells_in_the_ending": 1, "outer_planes_before_relaxing": "Sr, SrBiN at 1.8 Å (the cut goes through a plane of Sr₂, and leaves it partly filled, with Sr)", "on_the_relaxed_bare_face": "each element's outermost atom lies at a depth of 0.0 Å for Sr, 1.4 Å for N and 1.5 Å for Bi", "hse06_gap_eV": 0.58, "r2scan_rvv10_gap_without_spin_orbit_coupling_eV": 0.55, "spin_orbit_coupling_included": true, "bare_ionisation_energy_eV": 1.76, "bare_electron_affinity_eV": 1.19}, "film": {"formula": "ZrH2", "space_group": "I4/mmm", "lattice_lengths_A": [3.508, 3.508, 4.443], "face": "(101)", "cells_in_the_ending": 1, "outer_planes_before_relaxing": "H, Zr at 0.7 Å, H at 1.4 Å, H at 2.8 Å", "on_the_relaxed_bare_face": "each element's outermost atom lies at a depth of 0.0 Å for H and 0.8 Å for Zr", "note": "The lattice lengths are the unstrained crystal's, and the bare levels the strained film's.", "bare_work_function_eV": 3.66}, "fit": "11 cells of ZrH₂(101) on 3 of Sr₃BiN(110), with [31-3] along [1-11], in 115.1 Å² and 222 atoms; the film is strained by +4.5% and +0.9% in the plane and −2.2% along its normal", "values": {"electron_barrier_eV": null, "hole_barrier_eV": null, "work_of_separation_J_per_m2": 0.64, "shortest_distance_across_A": 2.44, "interface_dipole_eV": null}, "standard_errors": {"electron_barrier_eV": null, "hole_barrier_eV": null, "interface_dipole_eV": null}, "definitions": {"electron_barrier_eV": "The substrate's conduction edge less the Fermi level.", "hole_barrier_eV": "The Fermi level less the substrate's valence edge.", "work_of_separation_J_per_m2": "The energy to part the interface into two relaxed slabs, with the film still strained.", "shortest_distance_across_A": "The shortest distance between an atom of the substrate and one of the film.", "interface_dipole_eV": "How far joining raises the film's levels against the substrate's, from where a common vacuum level puts them.", "standard_errors": "Rough allowances for tied endings, a field in a slab, charge in r²SCAN's bands or a semimetal's gap on the k-mesh. They aren't statistical, and leave out the method's own error."}, "search": ["the learned potential PET-MAD, with D3's dispersion, relaxed 32 placings, and has a work of separation of 0.73 J/m² for this one", "Sr₃BiN ends, before relaxing and in one cell of its face, in Sr, SrBiN at 1.8 Å (the cut goes through a plane of Sr₂, and leaves it partly filled, with Sr)", "ZrH₂ ends, before relaxing and in one cell of its face, in H, Zr at 0.7 Å, H at 1.4 Å, H at 2.8 Å"], "other_endings": [], "bonding": "shortest distance across 2.44 Å (H–Sr, the film's atom first); contacts within 1.17 times their covalent radii and 0.7 Å of both atoms' shortest: H–Sr 1.7 per nm² at 2.44–2.56 Å, Zr–Sr 0.9 per nm² at 3.25 Å", "structure": {"cell_A": [[5.209, 7.367, 0.0], [-10.418, 7.367, 0.0], [0.0, 0.0, 46.08]], "symbols": "Sr Sr Bi N Sr Sr Sr Bi N Sr Sr Sr Bi N Sr Sr Sr Bi N Sr Sr Sr Bi N Sr Sr Sr Bi N Sr Sr Sr Bi N Sr Sr Sr Bi N Sr Sr Sr Bi N Sr Sr Sr Bi N Sr Sr Sr Bi N Sr Sr Sr Bi N Sr Sr Sr Bi N Sr Sr Sr Bi N Sr Sr Sr Bi N Sr Sr Sr Bi N Sr Sr Sr Bi N Sr Sr Sr Bi N Sr H Zr H H Zr H H Zr H H Zr H H Zr H H Zr H H Zr H H Zr H H Zr H H Zr H H Zr H H Zr H H Zr H H Zr H H Zr H H Zr H H Zr H H Zr H H Zr H H Zr H H Zr H H Zr H H Zr H H Zr H H Zr H H Zr H H Zr H H Zr H H Zr H H Zr H H Zr H H Zr H H Zr H H Zr H H Zr H H Zr H H Zr H H Zr H H Zr H H Zr H H Zr H H Zr H H Zr H H Zr H", "substrate_atoms": 90, "positions_from_the_learned_potential_A": [[-2.6, 9.46, 6.67], [-5.21, 7.15, 8.0], [-5.21, 10.94, 8.2], [-2.61, 7.58, 8.07], [-2.6, 12.76, 9.73], [-2.6, 9.08, 10.08], [-5.21, 11.05, 11.76], [-5.21, 7.37, 11.76], [-2.6, 11.05, 11.76], [-2.6, 9.21, 13.6], [-2.6, 12.89, 13.6], [-5.21, 7.37, 15.44], [-5.21, 11.05, 15.44], [-2.6, 7.37, 15.44], [-2.6, 12.89, 17.28], [-2.6, 9.21, 17.28], [-5.21, 11.05, 19.13], [-5.21, 7.37, 19.13], [-2.6, 11.05, 19.13], [-2.6, 9.21, 20.97], [-2.6, 12.89, 20.97], [-5.2, 7.4, 22.84], [-5.21, 11.01, 22.77], [-2.62, 7.36, 22.76], [-2.6, 12.72, 24.45], [-2.6, 9.12, 24.85], [-5.22, 10.83, 26.84], [-5.18, 7.34, 26.47], [-2.57, 11.25, 26.44], [-7.85, 5.87, 27.74], [-7.81, 9.46, 6.67], [-5.21, 14.51, 8.0], [0.0, 3.57, 8.2], [-7.82, 7.58, 8.07], [2.61, 5.4, 9.73], [-7.81, 9.08, 10.08], [-0.0, 3.68, 11.76], [0.0, 0.0, 11.76], [2.6, 3.68, 11.76], [-7.81, 9.21, 13.6], [2.6, 5.53, 13.6], [0.0, 0.0, 15.44], [-0.0, 3.68, 15.44], [-7.81, 7.37, 15.44], [2.6, 5.53, 17.28], [-7.81, 9.21, 17.28], [-0.0, 3.68, 19.13], [0.0, 0.0, 19.13], [2.6, 3.68, 19.13], [-7.81, 9.21, 20.97], [2.6, 5.53, 20.97], [-0.01, 0.05, 22.82], [0.0, 3.64, 22.74], [-7.81, 7.36, 22.77], [2.58, 5.34, 24.45], [-7.8, 9.12, 24.84], [0.04, 3.38, 26.88], [-5.22, 14.7, 26.3], [2.6, 3.84, 26.44], [2.64, 5.88, 27.71], [-2.6, 2.09, 6.67], [0.0, 7.15, 8.0], [0.0, 10.94, 8.2], [2.6, 7.58, 8.07], [-2.6, 5.4, 9.73], [2.61, 9.08, 10.08], [0.0, 11.05, 11.76], [-0.0, 7.37, 11.76], [-2.6, 3.68, 11.76], [2.6, 9.21, 13.6], [-2.6, 5.53, 13.6], [-0.0, 7.37, 15.44], [0.0, 11.05, 15.44], [2.6, 7.37, 15.44], [-2.6, 5.53, 17.28], [2.6, 9.21, 17.28], [0.0, 11.05, 19.13], [-0.0, 7.37, 19.13], [-2.6, 3.68, 19.13], [2.6, 9.21, 20.97], [-2.6, 5.53, 20.97], [-0.01, 7.41, 22.82], [-0.0, 11.02, 22.75], [2.6, 7.34, 22.74], [-2.58, 5.34, 24.46], [2.57, 9.12, 24.85], [-0.03, 10.8, 26.88], [-0.05, 7.31, 26.33], [-2.61, 3.77, 26.4], [-2.57, 5.75, 27.73], [0.2, 4.09, 39.41], [1.0, 5.89, 38.61], [-0.51, 2.37, 38.02], [1.26, 6.07, 36.61], [-0.25, 2.55, 35.91], [0.58, 4.38, 35.28], [-0.09, 2.68, 33.87], [0.77, 4.5, 33.28], [1.61, 6.33, 32.66], [0.98, 4.59, 31.19], [-8.16, 10.46, 30.43], [0.22, 2.91, 29.66], [-0.27, 7.44, 39.41], [0.53, 9.24, 38.61], [-0.98, 5.72, 38.02], [0.78, 9.42, 36.61], [-0.72, 5.9, 35.91], [0.11, 7.73, 35.28], [-0.54, 6.04, 33.88], [0.28, 7.88, 33.26], [1.13, 9.71, 32.5], [0.47, 8.03, 31.16], [1.77, 6.48, 30.71], [-0.23, 6.19, 29.89], [3.05, 6.1, 39.41], [3.84, 7.9, 38.61], [2.33, 4.38, 38.02], [4.1, 8.08, 36.61], [2.59, 4.56, 35.91], [3.42, 6.39, 35.28], [2.78, 4.69, 33.87], [3.63, 6.54, 33.27], [-0.75, 0.99, 32.46], [3.81, 6.63, 31.17], [-5.3, 12.45, 30.57], [3.05, 4.95, 29.92], [-2.64, 2.09, 39.41], [-1.84, 3.88, 38.61], [1.86, 7.73, 38.02], [-1.58, 4.06, 36.61], [2.12, 7.91, 35.91], [-2.26, 2.37, 35.28], [2.29, 8.05, 33.88], [-2.09, 2.48, 33.23], [-1.23, 4.31, 32.61], [-1.87, 2.57, 31.1], [-0.58, 1.02, 30.38], [2.58, 8.16, 29.76], [-3.11, 5.43, 39.41], [-2.31, 7.23, 38.61], [-3.83, 3.71, 38.02], [-2.06, 7.41, 36.61], [-3.56, 3.89, 35.91], [-2.73, 5.72, 35.28], [-3.38, 4.02, 33.87], [-2.55, 5.86, 33.26], [-1.71, 7.68, 32.52], [-2.38, 5.96, 31.15], [-1.01, 4.43, 30.63], [-3.08, 4.32, 29.81], [-3.58, 8.78, 39.41], [-2.79, 10.58, 38.61], [-4.3, 7.06, 38.02], [-2.53, 10.76, 36.61], [-4.04, 7.24, 35.91], [-3.21, 9.07, 35.28], [-3.85, 7.38, 33.87], [-3.04, 9.19, 33.22], [-2.18, 11.01, 32.53], [-2.86, 9.26, 31.08], [-1.49, 7.77, 30.48], [-3.5, 7.48, 29.77], [-0.74, 10.79, 39.41], [-5.16, 5.22, 38.61], [-1.46, 9.07, 38.02], [-4.9, 5.4, 36.61], [-1.2, 9.25, 35.91], [-0.37, 11.08, 35.28], [-1.03, 9.4, 33.87], [-5.39, 3.84, 33.25], [-4.54, 5.66, 32.55], [-5.24, 3.93, 31.14], [1.35, 9.84, 30.46], [-0.69, 9.59, 29.71], [-6.43, 6.77, 39.41], [-5.63, 8.57, 38.61], [-1.93, 12.42, 38.02], [-5.37, 8.75, 36.61], [-6.88, 5.23, 35.91], [-6.05, 7.06, 35.28], [-6.7, 5.37, 33.88], [-5.86, 7.2, 33.27], [-5.02, 9.02, 32.47], [-5.7, 7.3, 31.16], [-4.45, 5.78, 30.53], [-6.5, 5.56, 29.87], [-6.9, 10.12, 39.41], [-6.1, 11.92, 38.61], [-7.61, 8.4, 38.02], [-5.84, 12.1, 36.61], [-7.35, 8.58, 35.91], [-6.52, 10.41, 35.28], [-7.18, 8.72, 33.88], [-6.36, 10.52, 33.23], [-5.5, 12.34, 32.59], [-6.17, 10.6, 31.1], [-4.86, 9.05, 30.4], [-6.92, 8.86, 29.78], [-4.06, 12.13, 39.41], [-8.47, 6.56, 38.61], [-4.77, 10.41, 38.02], [-8.21, 6.74, 36.61], [-4.51, 10.59, 35.91], [-3.68, 12.42, 35.28], [-4.35, 10.7, 33.87], [-3.5, 12.52, 33.27], [-7.87, 6.99, 32.65], [-3.31, 12.61, 31.18], [-2.02, 11.07, 30.49], [-4.08, 10.92, 29.67], [-9.74, 8.11, 39.41], [1.47, 2.54, 38.61], [-5.25, 13.76, 38.02], [1.73, 2.72, 36.61], [-4.99, 13.94, 35.91], [-9.36, 8.4, 35.28], [-4.79, 14.08, 33.88], [-9.2, 8.55, 33.24], [2.08, 2.99, 32.5], [-9.04, 8.67, 31.12], [-7.71, 7.14, 30.69], [-9.63, 6.83, 29.84]], "relaxed_positions_A": [[-2.6, 9.46, 6.67], [-5.21, 7.15, 8.0], [-5.21, 10.94, 8.2], [-2.61, 7.58, 8.07], [-2.6, 12.76, 9.73], [-2.6, 9.08, 10.08], [-5.21, 11.05, 11.76], [-5.21, 7.37, 11.76], [-2.6, 11.05, 11.76], [-2.6, 9.21, 13.6], [-2.6, 12.89, 13.6], [-5.21, 7.37, 15.44], [-5.21, 11.05, 15.44], [-2.6, 7.37, 15.44], [-2.6, 12.89, 17.28], [-2.6, 9.21, 17.28], [-5.21, 11.05, 19.13], [-5.21, 7.37, 19.13], [-2.6, 11.05, 19.13], [-2.6, 9.21, 20.97], [-2.6, 12.89, 20.97], [-5.21, 7.41, 22.81], [-5.21, 11.01, 22.78], [-2.61, 7.38, 22.78], [-2.61, 12.74, 24.46], [-2.61, 9.14, 24.82], [-5.23, 10.86, 26.84], [-5.18, 7.36, 26.39], [-2.57, 11.31, 26.49], [-7.82, 5.96, 27.76], [-7.81, 9.46, 6.67], [-5.21, 14.51, 8.0], [0.0, 3.57, 8.2], [-7.82, 7.58, 8.07], [2.61, 5.4, 9.73], [-7.81, 9.08, 10.08], [0.0, 3.68, 11.76], [0.0, 0.0, 11.76], [2.6, 3.68, 11.76], [-7.81, 9.21, 13.6], [2.6, 5.53, 13.6], [0.0, 0.0, 15.44], [0.0, 3.68, 15.44], [-7.81, 7.37, 15.44], [2.6, 5.53, 17.28], [-7.81, 9.21, 17.28], [0.0, 3.68, 19.13], [0.0, 0.0, 19.13], [2.6, 3.68, 19.13], [-7.81, 9.21, 20.97], [2.6, 5.53, 20.97], [-0.01, 0.04, 22.81], [0.0, 3.63, 22.75], [-7.81, 7.37, 22.81], [2.57, 5.36, 24.45], [-7.81, 9.12, 24.83], [-0.01, 3.38, 26.81], [-5.27, 14.66, 26.35], [2.58, 3.87, 26.44], [2.52, 5.87, 27.75], [-2.6, 2.09, 6.67], [0.0, 7.15, 8.0], [0.0, 10.94, 8.2], [2.6, 7.58, 8.07], [-2.6, 5.4, 9.73], [2.61, 9.08, 10.08], [0.0, 11.05, 11.76], [0.0, 7.37, 11.76], [-2.6, 3.68, 11.76], [2.6, 9.21, 13.6], [-2.6, 5.53, 13.6], [0.0, 7.37, 15.44], [0.0, 11.05, 15.44], [2.6, 7.37, 15.44], [-2.6, 5.53, 17.28], [2.6, 9.21, 17.28], [0.0, 11.05, 19.13], [0.0, 7.37, 19.13], [-2.6, 3.68, 19.13], [2.6, 9.21, 20.97], [-2.6, 5.53, 20.97], [-0.0, 7.42, 22.78], [-0.01, 11.03, 22.76], [2.6, 7.37, 22.77], [-2.58, 5.36, 24.44], [2.57, 9.12, 24.82], [-0.02, 10.84, 26.82], [-0.03, 7.34, 26.25], [-2.58, 3.86, 26.39], [-2.56, 5.87, 27.73], [0.17, 3.92, 39.46], [0.96, 5.72, 38.65], [-0.55, 2.2, 38.07], [1.22, 5.9, 36.66], [-0.29, 2.38, 35.96], [0.54, 4.21, 35.33], [-0.08, 2.6, 33.9], [0.78, 4.42, 33.31], [1.62, 6.27, 32.73], [0.99, 4.63, 31.23], [-8.14, 10.5, 30.5], [0.21, 2.93, 29.72], [-0.31, 7.27, 39.46], [0.49, 9.07, 38.65], [-1.02, 5.55, 38.07], [0.75, 9.25, 36.66], [-0.76, 5.73, 35.96], [0.07, 7.56, 35.33], [-0.54, 5.94, 33.92], [0.29, 7.79, 33.31], [1.13, 9.63, 32.59], [0.48, 8.05, 31.18], [1.79, 6.52, 30.77], [-0.23, 6.26, 29.91], [3.01, 5.93, 39.46], [3.8, 7.73, 38.65], [2.29, 4.21, 38.07], [4.06, 7.91, 36.66], [2.55, 4.39, 35.96], [3.38, 6.22, 35.33], [2.79, 4.6, 33.91], [3.63, 6.45, 33.32], [-0.74, 0.92, 32.55], [3.83, 6.64, 31.21], [-5.27, 12.49, 30.63], [3.08, 4.98, 29.95], [-2.68, 1.91, 39.46], [-1.88, 3.71, 38.65], [1.82, 7.56, 38.07], [-1.62, 3.89, 36.66], [2.08, 7.74, 35.96], [-2.3, 2.2, 35.33], [2.3, 7.95, 33.92], [-2.08, 2.39, 33.27], [-1.22, 4.24, 32.65], [-1.85, 2.61, 31.14], [-0.57, 1.05, 30.49], [2.58, 8.24, 29.81], [-3.15, 5.26, 39.46], [-2.35, 7.06, 38.65], [-3.86, 3.54, 38.07], [-2.09, 7.24, 36.66], [-3.6, 3.72, 35.96], [-2.77, 5.55, 35.33], [-3.38, 3.92, 33.91], [-2.54, 5.76, 33.31], [-1.71, 7.61, 32.63], [-2.37, 5.97, 31.23], [-1.0, 4.48, 30.66], [-3.04, 4.33, 29.84], [-3.62, 8.61, 39.46], [-2.83, 10.41, 38.65], [-4.34, 6.89, 38.07], [-2.57, 10.59, 36.66], [-4.08, 7.07, 35.96], [-3.25, 8.9, 35.33], [-3.84, 7.28, 33.91], [-3.03, 9.11, 33.28], [-2.18, 10.95, 32.58], [-2.86, 9.3, 31.14], [-1.5, 7.8, 30.62], [-3.51, 7.54, 29.84], [-0.78, 10.62, 39.46], [-5.19, 5.05, 38.65], [-1.5, 8.89, 38.07], [-4.94, 5.23, 36.66], [-1.24, 9.08, 35.96], [-0.4, 10.91, 35.33], [-1.03, 9.3, 33.91], [-5.39, 3.75, 33.29], [-4.55, 5.6, 32.63], [-5.24, 3.96, 31.19], [1.35, 9.89, 30.58], [-0.71, 9.61, 29.8], [-6.46, 6.6, 39.46], [-5.67, 8.4, 38.65], [-1.97, 12.24, 38.07], [-5.41, 8.58, 36.66], [-6.92, 5.06, 35.96], [-6.09, 6.89, 35.33], [-6.69, 5.27, 33.92], [-5.85, 7.12, 33.33], [-5.01, 8.95, 32.57], [-5.66, 7.32, 31.2], [-4.4, 5.8, 30.63], [-6.47, 5.61, 29.9], [-6.94, 9.95, 39.46], [-6.14, 11.75, 38.65], [-7.65, 8.23, 38.07], [-5.88, 11.92, 36.66], [-7.39, 8.41, 35.96], [-6.56, 10.24, 35.33], [-7.18, 8.62, 33.92], [-6.35, 10.43, 33.26], [-5.49, 12.28, 32.63], [-6.16, 10.64, 31.16], [-4.85, 9.13, 30.53], [-6.9, 8.9, 29.83], [-4.1, 11.96, 39.46], [-8.51, 6.39, 38.65], [-4.81, 10.23, 38.07], [-8.25, 6.57, 36.66], [-4.55, 10.42, 35.96], [-3.72, 12.25, 35.33], [-4.34, 10.62, 33.91], [-3.49, 12.45, 33.31], [-7.86, 6.93, 32.73], [-3.29, 12.65, 31.23], [-2.02, 11.12, 30.54], [-4.06, 10.96, 29.73], [-9.78, 7.94, 39.46], [1.44, 2.37, 38.65], [-5.29, 13.58, 38.07], [1.69, 2.55, 36.66], [-5.02, 13.76, 35.96], [-9.4, 8.23, 35.33], [-4.78, 13.98, 33.91], [-9.19, 8.46, 33.29], [2.08, 2.94, 32.55], [-9.02, 8.7, 31.16], [-7.68, 7.18, 30.77], [-9.61, 6.88, 29.89]], "largest_force_eV_per_A": 0.073}, "notes_on_the_results": {"warnings": ["Sr₃BiN's bare levels, and so the dipole, are those of its partly filled plane, and may be far from a real surface's. So may the line-up, where the crystals hardly bond.", "The Fermi level has reached r²SCAN's own valence band, whose carriers hold it back, so the barriers are less sure. The edges are read just behind the relaxed atoms.", "The comparison with measurements had no search of the whole zone, and took every spin–orbit shift from r²SCAN, so it doesn't test how the edges of Sr₃BiN are found here."], "why_null": "Values of electron_barrier_eV, hole_barrier_eV and interface_dipole_eV that aren't known to be sound are left out."}, "run_times": ["structure search with the learned potential PET-MAD and D3 (222 atoms): 247 s on 16 vCPUs (AMD EPYC).", "r²SCAN+rVV10 potentials and edges of a bulk crystal in our DFT code (5 atoms): 5 s on 16 vCPUs (AMD EPYC).", "HSE06 band edges of a bulk crystal in our DFT code (5 atoms): 6 s on 16 vCPUs (AMD EPYC).", "r²SCAN+rVV10 relaxation of a slab in our DFT code, 3 runs (90 to 222 atoms): 64 to 1,287 s each on 16 vCPUs (AMD EPYC, Intel Xeon).", "r²SCAN+rVV10 single point of a slab in our DFT code (222 atoms): 506 s on 60 vCPUs (Intel Xeon).", "r²SCAN+rVV10 single point of a slab in our DFT code, 2 runs (90 to 132 atoms): 99 to 396 s each on 16 vCPUs (Intel Xeon).", "HSE06 band edges of Sr₃BiN, at listed points and over the zone, in our DFT code (5 atoms): 8 s on 16 vCPUs (AMD EPYC).", "HSE06 band edges of Sr₃BiN over the zone, without and with spin–orbit coupling, each started from r²SCAN, in our DFT code (5 atoms): 65 s on 16 vCPUs (Intel Xeon)."]}